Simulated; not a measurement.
{"subject": "Diffusion of Mg along the Σ9 (221)[1-10] symmetric tilt boundary of Al (fcc)", "series": ["Solutes and the host's own atoms diffusing along the Σ9 (221)[1-10] symmetric tilt boundary of Al (fcc), in which the moving element changes", "Diffusion of Mg along grain boundaries of Al (fcc), in which the boundary changes", "Diffusion of Mg along the Σ9 (221)[1-10] symmetric tilt boundary of metals, in which the host changes"], "method": "Plane-wave PAW r²SCAN, at a cutoff of 300 eV, with no spin–orbit coupling, zero-point energy, tunnelling or entropy. The periodic cell has 160 sites and one defect, 10.2 Å from its images. Its size is fixed, as are the atoms at its second boundary, 13.7 Å away. The perfect crystal's cell has 108 sites, and meshes that are about as dense. A learned potential proposed the defect's forms and the hops between them, some of several atoms at once, within about 4.5 Å of the boundary. An optimiser of ours then relaxed on r²SCAN's forces the forms that might be lowest, and the forms and saddles of the lowest routes, aiming at 0.03 eV/Å, on 4 k-points and with a Gaussian smearing of 0.25 eV. Those runs had no spin. It passed by those of the host's hops that the potential, corrected by the case's DFT results, put about 0.3 eV or more under their route's top. Hops in which atoms pass from site to site in a ring round the cell were left out. Each relaxed hop was traced from end to end, in steps that move no atom by more than about 1 Å, so a short one may have no points but its ends and its top. No frequencies were calculated. Each energy is a single point on 22 k-points, with a search for lower electronic states, extrapolated from a smearing of 0.15 eV. There the program solves a few k-points and interpolates to the rest, and the search's trials take a coarser mesh. The other methods are such single points on r²SCAN's deciding structures, on 22 k-points, scaled to their own volume of Al: PBEsol (300 eV, lengths × 1.0048) and RPBE (300 eV, lengths × 1.0177). Lengths, charges and moments are r²SCAN's. A route is a chain of hops that carries Mg on without end, at least partly along the named direction, and its migration barrier is its highest point over that defect's lowest form. A guest and its vacancy or extra atom travel together, within about half the cell's width, so routes on which they part are left out. Each activation energy counts from the lowest state in its own cell, so where the boundary binds the mover it can have a higher one than the crystal and still carry more. An activation energy adds the cost of forming that defect from the lowest state of Mg in the same cell, with the host's atoms taken from or given to the perfect crystal.", "known_errors": "In random cases without a gap, a second search, twice as hard and on another potential, changed the easiest direction's value by 0.03 eV on average (2% of the mean value), and by over 0.1 eV in 4 of 32, and the other direction's by 0.02 eV on average (1% of the mean value), and by over 0.1 eV in 3 of 32. In tests, mostly of metals' grain boundaries, a new search in a cell of about twice the area changed the easiest direction's value by 0.15 eV on average (8% of the mean value), and by over 0.1 eV in 7 of 12, and the other direction's by 0.13 eV on average (6% of the mean value), and by over 0.1 eV in 3 of 11. One ordered boundary or interface at 0 K isn't a real one, which is more disordered and has many routes.", "lab_check": "This sort missed its lab check, of activation energies in metals. Differences between guests in one metal were off by 0.41 eV, or 148% of their measured size. Differences between metals' self-diffusion were off by 0.50 eV, or 54% of their measured size. Most guests' measurements are of the triple product, which includes segregation, and were compared with the route's top over the guest in the perfect crystal. The median of three of our higher-energy boundaries stood for a polycrystal. Each was taken in its easiest direction, though a real polycrystal needs the harder ones too.", "clean_boundary": {"method": "r²SCAN", "crystal": "fcc", "sigma": 9, "disorientation_deg": 38.94, "energy_J_m2": 0.585, "excess_volume_A": 0.42, "work_of_separation_J_m2": 1.55, "roomiest_hole_radius_A": 2.22, "roomiest_hole_radius_in_the_bulk_A": 2.0, "repeat_in_coincidence_cells": 1, "found_by": "A search of 1,382 trials on interatomic potentials, ranked by the learned PET-MAD, varied the grains' slide, the boundary's number of atoms and its repeat, at the crystal's composition. r²SCAN relaxed the lowest candidates, and this is the lowest of those that ended soundly, or the simplest that ties with it. Another form lies within 3% of its energy."}, "doubts": ["Some of these results are doubtful; see the notes after them."], "in_the_perfect_crystal": [{"defect": "Mg on a site", "searched": {"PET-MAD": {"starts": 5, "forms": 1}, "r²SCAN": {"forms": 1}}, "forms": [{"form": "A", "Mg": {"neighbours_A": {"Al": [2.85, 2.85, 2.85, 2.85, 2.85, 2.86, 2.86, 2.86, 2.86, 2.86, 2.86, 2.86]}, "next_atom_beyond_those_A": 3.99, "Voronoi_volume_A3": 16.5, "from_the_nearest_Al_site_A": 0.0}, "over_the_lowest_form_eV": {"r²SCAN": 0.0}}], "lowest_form_over_the_lowest_state_of_Mg_here_eV": {"r²SCAN": 0.0, "PBEsol": 0.0, "RPBE": 0.0}}, {"defect": "Mg in place of Al, with one Al vacancy", "searched": {"PET-MAD": {"starts": 20, "forms": 7, "paths": 21}, "r²SCAN": {"forms": 7, "paths": 2, "further_tops_looked_at": 7}}, "forms": [{"form": "A", "Mg": {"neighbours_A": {"Al": [2.85, 2.85, 2.85, 2.85, 2.86, 2.86, 2.86, 2.86, 2.86, 2.86, 2.87, 2.89]}, "next_atom_beyond_those_A": 3.98, "Voronoi_volume_A3": 16.5, "from_the_nearest_Al_site_A": 0.02}, "emptiest_Al_site_before_it_was_emptied": {"neighbours_A": {"Al": [2.82, 2.82, 2.82, 2.82, 2.82, 2.82, 2.82, 2.82, 2.82, 2.82, 2.82, 2.82]}, "next_atom_beyond_those_A": 3.99, "Voronoi_volume_A3": 15.9}, "nearest_atom_to_that_site_now_A": 2.74, "Mg_to_that_A": 5.63, "over_the_lowest_form_eV": {"r²SCAN": 0.0}}, {"form": "B", "Mg": {"neighbours_A": {"Al": [2.85, 2.85, 2.85, 2.85, 2.85, 2.86, 2.86, 2.86, 2.86, 2.86, 2.86, 2.86]}, "next_atom_beyond_those_A": 3.98, "Voronoi_volume_A3": 16.5, "from_the_nearest_Al_site_A": 0.01}, "emptiest_Al_site_before_it_was_emptied": {"neighbours_A": {"Al": [2.82, 2.82, 2.82, 2.82, 2.82, 2.82, 2.82, 2.82, 2.82, 2.82, 2.82, 2.82]}, "next_atom_beyond_those_A": 3.99, "Voronoi_volume_A3": 15.9}, "nearest_atom_to_that_site_now_A": 2.78, "Mg_to_that_A": 3.99, "over_the_lowest_form_eV": {"r²SCAN": 0.01}}, {"form": "C", "Mg": {"neighbours_A": {"Al": [2.81, 2.81, 2.82, 2.82, 2.84, 2.85, 2.9, 2.9, 2.9, 2.91, 2.94]}, "next_atom_beyond_those_A": 3.84, "Voronoi_volume_A3": 18.0, "from_the_nearest_Al_site_A": 0.12}, "emptiest_Al_site_before_it_was_emptied": {"neighbours_A": {"Al": [2.82, 2.82, 2.82, 2.82, 2.82, 2.82, 2.82, 2.82, 2.82, 2.82, 2.82, 2.82]}, "next_atom_beyond_those_A": 3.99, "Voronoi_volume_A3": 15.9}, "nearest_atom_to_that_site_now_A": 2.7, "Mg_to_that_A": 2.7, "over_the_lowest_form_eV": {"r²SCAN": 0.02}}, {"form": "D", "Mg": {"neighbours_A": {"Al": [2.85, 2.85, 2.85, 2.86, 2.86, 2.86, 2.86, 2.86, 2.86, 2.86, 2.86, 2.86]}, "next_atom_beyond_those_A": 3.99, "Voronoi_volume_A3": 16.5, "from_the_nearest_Al_site_A": 0.0}, "emptiest_Al_site_before_it_was_emptied": {"neighbours_A": {"Al": [2.82, 2.82, 2.82, 2.82, 2.82, 2.82, 2.82, 2.82, 2.82, 2.82, 2.82, 2.82]}, "next_atom_beyond_those_A": 3.99, "Voronoi_volume_A3": 15.9}, "nearest_atom_to_that_site_now_A": 2.78, "Mg_to_that_A": 6.31, "over_the_lowest_form_eV": {"r²SCAN": 0.04}}], "lowest_form_over_the_lowest_state_of_Mg_here_eV": {"r²SCAN": 0.72, "PBEsol": 0.75, "RPBE": 0.63}, "main_hops": [{"hop": 1, "between_forms": ["C", "C"], "atoms_that_move_A": [["Mg", 2.58]], "Mg_at_the_top": {"neighbours_A": {"Al": [2.65, 2.66, 2.66, 2.66, 3.09, 3.09, 3.09, 3.09]}, "next_atom_beyond_those_A": 3.68, "Voronoi_volume_A3": 20.6}, "top_over_its_two_ends_eV": {"r²SCAN": [0.61, 0.61]}, "top_over_the_lowest_form_eV": {"r²SCAN": 0.63}}, {"hop": 2, "between_forms": ["C", "B"], "atoms_that_move_A": [["Al", 2.71]], "Al_at_the_top": {"neighbours_A": {"Al": [2.58, 2.58, 2.6, 2.6, 3.02, 3.05, 3.1], "Mg": [3.04]}, "next_atom_beyond_those_A": 3.67, "Voronoi_volume_A3": 20.0}, "top_over_its_two_ends_eV": {"r²SCAN": [0.7, 0.71]}, "top_over_the_lowest_form_eV": {"r²SCAN": 0.72}}], "lowest_route_in_any_direction": {"hops_in_a_repeat": 7, "repeat_A": 2.83, "highest_hop": 2, "migration_barrier_eV": {"r²SCAN": 0.72, "PBEsol": 0.58, "RPBE": 0.55}}}, {"defect": "Mg as an interstitial, or on a site beside an interstitial Al atom", "not_calculated": "The learned potential put this defect's forms, and any routes that it found, over 1 eV above another's."}], "at_the_boundary": [{"defect": "Mg on a site", "searched": {"PET-MAD": {"starts": 22, "forms": 6}, "r²SCAN": {"forms": 4}}, "forms": [{"form": "A", "Mg": {"height_A": 1.7, "neighbours_A": {"Al": [2.83, 2.83, 2.84, 2.84, 2.86, 2.86, 2.94, 2.95, 2.96, 2.98, 2.98, 3.34]}, "next_atom_beyond_those_A": 3.78, "Voronoi_volume_A3": 18.1, "from_the_nearest_Al_site_A": 0.13}, "over_the_lowest_form_eV": {"r²SCAN": 0.0}}, {"form": "B", "Mg": {"height_A": 0.98, "neighbours_A": {"Al": [2.72, 2.79, 2.8, 2.88, 2.88, 2.94, 2.95, 2.98, 2.99, 3.02, 3.24]}, "next_atom_beyond_those_A": 3.75, "Voronoi_volume_A3": 18.8, "from_the_nearest_Al_site_A": 0.26}, "over_the_lowest_form_eV": {"r²SCAN": 0.03}}, {"form": "C", "Mg": {"height_A": 2.4, "neighbours_A": {"Al": [2.82, 2.82, 2.82, 2.83, 2.85, 2.85, 2.91, 2.91, 2.91, 2.92, 2.97]}, "next_atom_beyond_those_A": 3.9, "Voronoi_volume_A3": 17.9, "from_the_nearest_Al_site_A": 0.12}, "over_the_lowest_form_eV": {"r²SCAN": 0.1}}], "lowest_form_over_the_lowest_state_of_Mg_here_eV": {"r²SCAN": 0.0, "PBEsol": 0.0, "RPBE": 0.0}}, {"defect": "Mg in place of Al, with one Al vacancy", "searched": {"PET-MAD": {"starts": 148, "forms": 143, "paths": 683}, "r²SCAN": {"forms": 18, "paths": 20, "further_tops_looked_at": 22}}, "forms": [{"form": "A", "Mg": {"height_A": 0.16, "neighbours_A": {"Al": [2.96, 2.96, 3.02, 3.02, 3.04, 3.04, 3.05, 3.05, 3.07, 3.21, 3.23]}, "next_atom_beyond_those_A": 3.61, "Voronoi_volume_A3": 21.9, "from_the_nearest_Al_site_A": 1.17}, "emptiest_Al_site_before_it_was_emptied": {"height_A": 0.6, "neighbours_A": {"Al": [2.68, 2.76, 2.76, 2.79, 2.79, 2.8, 2.82, 2.82, 2.82, 2.82]}, "next_atom_beyond_those_A": 3.89, "Voronoi_volume_A3": 16.9}, "nearest_atom_to_that_site_now_A": 1.68, "Mg_to_that_A": 1.68, "over_the_lowest_form_eV": {"r²SCAN": 0.0}}, {"form": "B", "Mg": {"height_A": 0.98, "neighbours_A": {"Al": [2.7, 2.76, 2.86, 2.89, 2.93, 3.01, 3.02, 3.03, 3.04, 3.25]}, "next_atom_beyond_those_A": 3.55, "Voronoi_volume_A3": 20.7, "from_the_nearest_Al_site_A": 0.33}, "emptiest_Al_site_before_it_was_emptied": {"height_A": 1.24, "neighbours_A": {"Al": [2.68, 2.76, 2.76, 2.8, 2.82, 2.82, 2.82, 2.82, 2.87, 2.87]}, "next_atom_beyond_those_A": 3.53, "Voronoi_volume_A3": 17.5}, "nearest_atom_to_that_site_now_A": 2.56, "Mg_to_that_A": 2.62, "over_the_lowest_form_eV": {"r²SCAN": 0.43}}, {"form": "C", "Mg": {"height_A": 0.56, "neighbours_A": {"Al": [2.76, 2.79, 2.8, 2.81, 2.85, 2.89, 2.9, 2.95, 3.01]}, "next_atom_beyond_those_A": 3.76, "Voronoi_volume_A3": 20.5, "from_the_nearest_Al_site_A": 0.34}, "emptiest_Al_site_before_it_was_emptied": {"height_A": 1.24, "neighbours_A": {"Al": [2.68, 2.76, 2.76, 2.8, 2.82, 2.82, 2.82, 2.82, 2.87, 2.87]}, "next_atom_beyond_those_A": 3.53, "Voronoi_volume_A3": 17.5}, "nearest_atom_to_that_site_now_A": 2.45, "Mg_to_that_A": 2.45, "over_the_lowest_form_eV": {"r²SCAN": 0.58}}, {"form": "D", "Mg": {"height_A": 0.57, "neighbours_A": {"Al": [2.76, 2.82, 2.83, 2.84, 2.84, 2.86, 2.86, 2.87, 2.87, 2.89]}, "next_atom_beyond_those_A": 3.8, "Voronoi_volume_A3": 18.2, "from_the_nearest_Al_site_A": 0.06}, "emptiest_Al_site_before_it_was_emptied": {"height_A": 1.24, "neighbours_A": {"Al": [2.68, 2.76, 2.76, 2.8, 2.82, 2.82, 2.82, 2.82, 2.87, 2.87]}, "next_atom_beyond_those_A": 3.53, "Voronoi_volume_A3": 17.5}, "nearest_atom_to_that_site_now_A": 2.54, "Mg_to_that_A": 4.89, "over_the_lowest_form_eV": {"r²SCAN": 0.63}}, {"form": "E", "Mg": {"height_A": 0.56, "neighbours_A": {"Al": [2.77, 2.82, 2.83, 2.83, 2.83, 2.84, 2.87, 2.87, 2.88, 2.88]}, "next_atom_beyond_those_A": 3.8, "Voronoi_volume_A3": 18.1, "from_the_nearest_Al_site_A": 0.05}, "emptiest_Al_site_before_it_was_emptied": {"height_A": 0.6, "neighbours_A": {"Al": [2.68, 2.76, 2.76, 2.79, 2.79, 2.8, 2.82, 2.82, 2.82, 2.82]}, "next_atom_beyond_those_A": 3.89, "Voronoi_volume_A3": 16.9}, "nearest_atom_to_that_site_now_A": 1.7, "Mg_to_that_A": 4.6, "host_atoms_well_off_their_sites": 1, "over_the_lowest_form_eV": {"r²SCAN": 0.67}}], "lowest_form_over_the_lowest_state_of_Mg_here_eV": {"r²SCAN": 0.08, "PBEsol": 0.1, "RPBE": 0.06}, "main_hops": [{"hop": 1, "between_forms": ["B", "B"], "atoms_that_move_A": [["Mg", 2.4]], "Mg_at_the_top": {"height_A": 0.65, "neighbours_A": {"Al": [2.67, 2.81, 2.84, 2.86, 2.88, 3.14, 3.24, 3.28]}, "next_atom_beyond_those_A": 3.44, "Voronoi_volume_A3": 22.4}, "top_over_its_two_ends_eV": {"r²SCAN": [0.18, 0.18]}, "top_over_the_lowest_form_eV": {"r²SCAN": 0.61}}, {"hop": 2, "between_forms": ["A", "one that isn't listed"], "atoms_that_move_A": [["Al", 2.65], ["Al", 2.4], ["Al", 1.79], ["Mg", 0.96]], "Mg_at_the_top": {"height_A": 0.75, "neighbours_A": {"Al": [2.78, 2.83, 2.88, 2.88, 2.92, 2.95, 2.98, 3.1, 3.12, 3.16, 3.16, 3.52, 3.59, 3.61, 3.61]}, "next_atom_beyond_those_A": 4.15, "Voronoi_volume_A3": 19.4}, "top_over_the_lowest_form_eV": {"r²SCAN": 0.7}}, {"hop": 3, "between_forms": ["one that isn't listed", "one that isn't listed"], "atoms_that_move_A": [["Al", 2.53], ["Al", 1.65], ["Al", 1.1]], "Al_at_the_top": {"height_A": 0.38, "neighbours_A": {"Al": [2.59, 2.69, 2.7, 2.81, 2.83, 2.89, 3.04, 3.23, 3.27]}, "next_atom_beyond_those_A": 3.36, "Voronoi_volume_A3": 19.3}, "top_over_the_lowest_form_eV": {"r²SCAN": 0.72}}, {"hop": 4, "between_forms": ["A", "B"], "atoms_that_move_A": [["Al", 2.72], ["Al", 2.63], ["Al", 2.45], ["Mg", 0.98]], "Mg_at_the_top": {"height_A": 0.9, "neighbours_A": {"Al": [2.71, 2.76, 2.88, 2.91, 2.93, 3.06, 3.06, 3.1, 3.1, 3.29, 3.35]}, "next_atom_beyond_those_A": 3.53, "Voronoi_volume_A3": 20.5}, "top_over_its_two_ends_eV": {"r²SCAN": [0.73, 0.3]}, "top_over_the_lowest_form_eV": {"r²SCAN": 0.73}}, {"hop": 5, "between_forms": ["one that isn't listed", "one that isn't listed"], "atoms_that_move_A": [["Al", 1.58]], "Al_at_the_top": {"height_A": 0.47, "neighbours_A": {"Al": [2.63, 2.7, 2.7, 2.77, 2.9, 3.13, 3.28]}, "next_atom_beyond_those_A": 3.39, "Voronoi_volume_A3": 20.4}, "top_over_the_lowest_form_eV": {"r²SCAN": 0.87}}, {"hop": 6, "between_forms": ["E", "A"], "atoms_that_move_A": [["Al", 2.55], ["Mg", 1.65], ["Al", 1.13]], "Mg_at_the_top": {"height_A": 0.44, "neighbours_A": {"Al": [2.8, 2.83, 2.83, 2.84, 2.89, 2.92, 2.92, 2.98, 2.99, 3.01]}, "next_atom_beyond_those_A": 3.48, "Voronoi_volume_A3": 18.8}, "top_over_its_two_ends_eV": {"r²SCAN": [0.2, 0.87]}, "top_over_the_lowest_form_eV": {"r²SCAN": 0.87}}, {"hop": 7, "between_forms": ["C", "D"], "atoms_that_move_A": [["Al", 2.76]], "Al_at_the_top": {"height_A": 0.89, "neighbours_A": {"Al": [2.62, 2.64, 2.71, 2.71, 2.76]}, "next_atom_beyond_those_A": 3.22, "Voronoi_volume_A3": 21.0}, "top_over_its_two_ends_eV": {"r²SCAN": [0.34, 0.3]}, "top_over_the_lowest_form_eV": {"r²SCAN": 0.93}}, {"hop": 8, "between_forms": ["one that isn't listed", "one that isn't listed"], "atoms_that_move_A": [["Al", 2.51]], "Al_at_the_top": {"height_A": 0.33, "neighbours_A": {"Al": [2.56, 2.66, 2.73, 2.82, 2.86, 2.87, 3.13]}, "next_atom_beyond_those_A": 3.27, "Voronoi_volume_A3": 19.9}, "top_over_the_lowest_form_eV": {"r²SCAN": 0.96}}], "lowest_route_along_[1-10]": {"hops_in_a_repeat": 7, "repeat_A": {"[1-10]": 2.82, "[11-4]": 0.0}, "highest_hop": 4, "migration_barrier_eV": {"r²SCAN": 0.73, "PBEsol": 0.6, "RPBE": 0.58}}, "lowest_route_along_[11-4]": {"hops_in_a_repeat": 28, "repeat_A": {"[1-10]": 2.82, "[11-4]": 8.47}, "highest_hop": 8, "migration_barrier_eV": {"r²SCAN": 0.96, "PBEsol": 0.87, "RPBE": 0.82}}}, {"defect": "Mg as an interstitial, or on a site beside an interstitial Al atom", "searched": {"PET-MAD": {"starts": 148, "forms": 41, "paths": 730}, "r²SCAN": {"forms": 13, "paths": 9, "further_tops_looked_at": 8}}, "forms": [{"form": "A", "Mg": {"height_A": 0.86, "neighbours_A": {"Al": [2.75, 2.79, 2.82, 2.87, 2.88, 2.9, 2.96, 3.06, 3.12, 3.14, 3.21]}, "next_atom_beyond_those_A": 3.62, "Voronoi_volume_A3": 19.2, "from_the_nearest_Al_site_A": 0.38}, "Al_atom_farthest_off_a_site": {"height_A": 0.49, "neighbours_A": {"Al": [2.5, 2.53, 2.58, 2.58, 2.61, 2.63, 2.72, 2.74, 3.05, 3.26]}, "next_atom_beyond_those_A": 3.68, "Voronoi_volume_A3": 14.8, "from_the_nearest_Al_site_A": 2.07}, "Mg_to_that_A": 4.72, "host_atoms_well_off_their_sites": 1, "over_the_lowest_form_eV": {"r²SCAN": 0.0}}, {"form": "B", "Mg": {"height_A": 0.53, "neighbours_A": {"Al": [2.83, 2.85, 2.86, 2.89, 2.89, 2.91, 2.92, 2.93, 2.95, 2.96, 3.15]}, "next_atom_beyond_those_A": 3.78, "Voronoi_volume_A3": 19.0, "from_the_nearest_Al_site_A": 0.22}, "Al_atom_farthest_off_a_site": {"height_A": 0.47, "neighbours_A": {"Al": [2.5, 2.52, 2.59, 2.61, 2.61, 2.65, 2.7, 2.77]}, "next_atom_beyond_those_A": 3.15, "Voronoi_volume_A3": 15.2, "from_the_nearest_Al_site_A": 2.07}, "Mg_to_that_A": 3.15, "host_atoms_well_off_their_sites": 1, "over_the_lowest_form_eV": {"r²SCAN": 0.02}}, {"form": "C", "Mg": {"height_A": 0.64, "neighbours_A": {"Al": [2.67, 2.72, 2.76, 2.77, 2.88, 2.89, 2.94, 3.02, 3.03, 3.13, 3.15]}, "next_atom_beyond_those_A": 3.61, "Voronoi_volume_A3": 18.3, "from_the_nearest_Al_site_A": 0.29}, "Al_atom_farthest_off_a_site": {"height_A": 0.52, "neighbours_A": {"Al": [2.48, 2.53, 2.54, 2.64, 2.65, 2.65, 2.67], "Mg": [2.67]}, "next_atom_beyond_those_A": 3.48, "Voronoi_volume_A3": 15.1, "from_the_nearest_Al_site_A": 2.1}, "Mg_to_that_A": 2.67, "host_atoms_well_off_their_sites": 1, "over_the_lowest_form_eV": {"r²SCAN": 0.15}}, {"form": "D", "Mg": {"height_A": 1.02, "neighbours_A": {"Al": [2.78, 2.83, 2.84, 2.85, 2.87, 2.98, 3.04, 3.05, 3.14, 3.22, 3.25]}, "next_atom_beyond_those_A": 3.6, "Voronoi_volume_A3": 19.6, "from_the_nearest_Al_site_A": 0.79}, "Al_atom_farthest_off_a_site": {"height_A": 0.41, "neighbours_A": {"Al": [2.46, 2.56, 2.61, 2.64, 2.66, 2.75, 2.79, 2.94], "Mg": [2.78]}, "next_atom_beyond_those_A": 3.6, "Voronoi_volume_A3": 15.6, "from_the_nearest_Al_site_A": 2.08}, "Mg_to_that_A": 2.78, "host_atoms_well_off_their_sites": 2, "over_the_lowest_form_eV": {"r²SCAN": 0.38}}, {"form": "E", "Mg": {"height_A": 1.46, "neighbours_A": {"Al": [2.75, 2.81, 2.82, 2.82, 2.87, 2.87, 2.91, 2.95, 2.95, 3.17, 3.18]}, "next_atom_beyond_those_A": 3.87, "Voronoi_volume_A3": 18.6, "from_the_nearest_Al_site_A": 1.58}, "host_atoms_well_off_their_sites": 3, "over_the_lowest_form_eV": {"r²SCAN": 0.42}}, {"form": "F", "Mg": {"height_A": 0.51, "neighbours_A": {"Al": [2.54, 2.56, 2.63, 2.66, 2.68, 2.68, 2.78, 2.8]}, "next_atom_beyond_those_A": 3.17, "Voronoi_volume_A3": 15.7, "from_the_nearest_Al_site_A": 2.06}, "over_the_lowest_form_eV": {"r²SCAN": 0.72}}], "lowest_form_over_the_lowest_state_of_Mg_here_eV": {"r²SCAN": 0.78, "PBEsol": 0.62, "RPBE": 0.58}, "main_hops": [{"hop": 1, "between_forms": ["A", "one that isn't listed"], "atoms_that_move_A": [["Al", 2.16], ["Al", 2.1]], "Al_at_the_top": {"height_A": 0.59, "neighbours_A": {"Al": [2.46, 2.5, 2.67, 2.71, 2.73, 2.76, 3.07], "Mg": [2.86]}, "next_atom_beyond_those_A": 3.17, "Voronoi_volume_A3": 16.8}, "top_over_the_lowest_form_eV": {"r²SCAN": 0.54}}, {"hop": 2, "between_forms": ["D", "E"], "atoms_that_move_A": [["Al", 1.22], ["Mg", 1.06], ["Al", 0.92]], "Mg_at_the_top": {"height_A": 1.3, "neighbours_A": {"Al": [2.71, 2.75, 2.76, 2.8, 2.84, 2.88, 2.89, 3.03, 3.09, 3.23]}, "next_atom_beyond_those_A": 3.54, "Voronoi_volume_A3": 18.8}, "top_over_its_two_ends_eV": {"r²SCAN": [0.17, 0.13]}, "top_over_the_lowest_form_eV": {"r²SCAN": 0.55}}, {"hop": 3, "between_forms": ["F", "one that isn't listed"], "atoms_that_move_A": [["Al", 2.49], ["Mg", 2.35]], "Mg_at_the_top": {"height_A": 0.09, "neighbours_A": {"Al": [2.61, 2.63, 2.7, 2.73, 2.81, 2.82, 2.99, 3.02, 3.06, 3.22, 3.31]}, "next_atom_beyond_those_A": 3.88, "Voronoi_volume_A3": 17.6}, "top_over_the_lowest_form_eV": {"r²SCAN": 0.76}}, {"hop": 4, "between_forms": ["F", "C"], "atoms_that_move_A": [["Mg", 2.6], ["Al", 2.37]], "Mg_at_the_top": {"height_A": 0.54, "neighbours_A": {"Al": [2.51, 2.56, 2.67, 2.73, 2.81, 2.83, 2.84, 2.88, 3.05]}, "next_atom_beyond_those_A": 3.34, "Voronoi_volume_A3": 16.9}, "top_over_its_two_ends_eV": {"r²SCAN": [0.16, 0.72]}, "top_over_the_lowest_form_eV": {"r²SCAN": 0.87}}], "lowest_route_along_[1-10]": {"hops_in_a_repeat": 8, "repeat_A": {"[1-10]": 2.83, "[11-4]": 0.0}, "highest_hop": 2, "migration_barrier_eV": {"r²SCAN": 0.55, "PBEsol": 0.46, "RPBE": 0.44}}, "lowest_route_along_[11-4]": {"hops_in_a_repeat": 8, "repeat_A": {"[1-10]": 2.82, "[11-4]": 8.47}, "highest_hop": 4, "migration_barrier_eV": {"r²SCAN": 0.87, "PBEsol": 0.8, "RPBE": 0.79}}}], "result": {"in the perfect crystal": {"carried_in_r²SCAN_by": "Mg in place of Al, with one Al vacancy", "activation_energy_eV": {"r²SCAN": 1.44, "PBEsol": 1.33, "RPBE": 1.18}}, "along [1-10]": {"carried_in_r²SCAN_by": "Mg in place of Al, with one Al vacancy", "activation_energy_eV": {"r²SCAN": 0.82, "PBEsol": 0.7, "RPBE": 0.65}}, "along [11-4]": {"carried_in_r²SCAN_by": "Mg in place of Al, with one Al vacancy", "activation_energy_eV": {"r²SCAN": 1.05, "PBEsol": 0.96, "RPBE": 0.88}}, "segregation_energy_eV_negative_if_bound": {"r²SCAN": -0.15, "PBEsol": -0.15, "RPBE": -0.15}, "easiest_top_over_the_lowest_state_in_the_perfect_crystal_eV": {"r²SCAN": 0.66, "PBEsol": 0.55, "RPBE": 0.5}, "easiest_direction_less_the_perfect_crystal_eV": {"r²SCAN": -0.63, "PBEsol": -0.63, "RPBE": -0.53}, "agreement": "The methods agree on the sign. In r²SCAN, PBEsol and RPBE the activation energy is lower along the boundary. They span 0.10 eV, or 16% of the largest.", "with_the_segregation_energy_counted": {"about": "That difference plus the segregation energy is the change in the activation energy of the flux of Mg, while it's dilute and in equilibrium with the perfect crystal. A strongly bound one soon fills its sites, and then gains less.", "easiest_direction_less_the_perfect_crystal_eV": {"r²SCAN": -0.78, "PBEsol": -0.77, "RPBE": -0.68}, "agreement": "The methods agree on the sign. In r²SCAN, PBEsol and RPBE that flux has a lower activation energy along the boundary. They span 0.10 eV, or 13% of the largest."}, "log10_rates": {"about": "The common logarithm of (kT/h) exp(−E/kT), per second, with that activation energy as E. The prefactor is assumed, and entropies and correlation are left out, so it may be off by a few powers of ten.", "at_100_C": {"easiest direction": {"r²SCAN": 1.8, "PBEsol": 3.4, "RPBE": 4.1, "spread": 2.3}, "perfect crystal": {"r²SCAN": -6.6, "PBEsol": -5.1, "RPBE": -3.0, "spread": 3.6}}, "at_400_C": {"easiest direction": {"r²SCAN": 7.0, "PBEsol": 7.9, "RPBE": 8.3, "spread": 1.3}, "perfect crystal": {"r²SCAN": 2.4, "PBEsol": 3.2, "RPBE": 4.3, "spread": 1.9}}}}, "structures": {"of": "Mg in place of Al, with one Al vacancy, at the boundary, relaxed in r²SCAN", "cell_A": [[5.6493, 8.4739, 0.0], [-5.6493, 8.4739, 0.0], [0.0, 0.0, 27.4656]], "boundary_at_z_A": 13.73, "symbols": "Al Al Al Al Al Al Al Al Al Al Al Al Al Al Al Al Al Al Al Al Al Al Al Al Al Al Al Al Al Al Al Al Al Al Al Al Al Al Al Al Al Al Al Al Al Al Al Al Al Al Al Al Al Al Al Al Al Al Al Al Al Al Al Al Al Al Al Al Al Al Al Al Al Al Al Al Al Al Al Al Al Al Al Al Al Al Al Al Al Al Al Al Al Al Al Al Al Al Al Al Al Al Al Al Al Al Al Al Al Al Al Al Al Al Al Al Al Al Al Al Al Al Al Al Al Al Al Al Al Al Al Al Al Al Al Al Al Al Al Al Al Al Al Al Al Al Al Al Al Al Al Al Al Al Al Al Al Al Mg", "lowest_form_A": [[-1.41, 13.68, 0.6], [-2.82, 15.96, 1.24], [-1.41, 9.91, 1.79], [-2.82, 14.15, 25.67], [-1.41, 11.72, 26.23], [-2.82, 9.44, 26.87], [1.41, 5.2, 0.6], [0.0, 7.48, 1.24], [1.41, 1.44, 1.79], [0.0, 5.68, 25.67], [1.41, 3.25, 26.23], [0.0, 0.96, 26.87], [1.41, 13.68, 0.6], [0.0, 15.96, 1.24], [1.41, 9.91, 1.79], [0.0, 14.15, 25.67], [1.41, 11.72, 26.23], [0.0, 9.44, 26.87], [4.24, 13.68, 0.6], [2.82, 15.96, 1.24], [4.24, 9.91, 1.79], [2.82, 14.15, 25.67], [4.24, 11.72, 26.23], [2.82, 9.44, 26.87], [-2.83, 12.23, 2.52], [-1.41, 14.6, 3.25], [-2.83, 8.51, 3.85], [-1.41, 10.84, 4.54], [-2.83, 13.2, 5.22], [-1.42, 15.58, 5.88], [-2.83, 9.45, 6.54], [-1.42, 11.82, 7.22], [-2.83, 14.18, 7.9], [-1.42, 16.54, 8.55], [-2.84, 10.42, 9.21], [-1.43, 12.78, 9.92], [-2.84, 15.16, 10.59], [-1.42, 9.04, 11.22], [-2.84, 11.35, 11.92], [-1.47, 13.83, 12.61], [-1.42, 11.72, 14.31], [-2.83, 9.44, 14.98], [-1.43, 15.39, 15.44], [-2.83, 13.13, 16.24], [-1.42, 10.8, 16.98], [-2.83, 16.89, 17.45], [-1.42, 14.56, 18.22], [-2.83, 12.22, 18.93], [-1.41, 9.85, 19.59], [-2.83, 15.98, 20.22], [-1.42, 13.63, 20.92], [-2.83, 11.28, 21.58], [-1.41, 8.91, 22.26], [-2.82, 15.04, 22.92], [-1.41, 12.72, 23.61], [-2.82, 10.34, 24.21], [-1.41, 16.45, 24.95], [-0.0, 3.76, 2.51], [1.41, 6.12, 3.25], [-0.0, 0.04, 3.85], [1.41, 2.37, 4.54], [-0.0, 4.72, 5.21], [1.41, 7.11, 5.88], [-0.01, 0.98, 6.54], [1.41, 3.34, 7.22], [-0.01, 5.7, 7.88], [1.4, 8.07, 8.55], [-0.01, 1.95, 9.22], [1.4, 4.3, 9.91], [-0.01, 6.66, 10.52], [1.4, 0.56, 11.23], [0.01, 2.9, 11.92], [1.44, 5.35, 12.6], [0.02, 7.59, 13.12], [1.41, 3.24, 14.31], [-0.02, 0.97, 15.0], [1.41, 6.91, 15.44], [-0.02, 4.67, 16.22], [1.4, 2.33, 16.98], [0.0, 8.41, 17.54], [1.41, 6.09, 18.22], [-0.02, 3.74, 18.91], [1.4, 1.37, 19.59], [-0.0, 7.5, 20.24], [1.41, 5.16, 20.92], [-0.0, 2.81, 21.58], [1.41, 0.44, 22.26], [-0.0, 6.57, 22.92], [1.41, 4.24, 23.61], [-0.0, 1.87, 24.21], [1.41, 7.98, 24.95], [-0.0, 12.23, 2.52], [1.41, 14.6, 3.25], [-0.0, 8.51, 3.85], [1.41, 10.84, 4.54], [-0.0, 13.2, 5.21], [1.41, 15.58, 5.87], [-0.01, 9.46, 6.54], [1.4, 11.81, 7.21], [-0.01, 14.17, 7.88], [1.4, 16.54, 8.55], [-0.01, 10.43, 9.22], [1.4, 12.77, 9.9], [-0.02, 15.13, 10.52], [1.41, 9.03, 11.22], [-0.03, 11.38, 11.92], [1.39, 13.75, 12.56], [-0.06, 16.06, 13.12], [1.42, 11.68, 14.31], [0.01, 9.44, 15.0], [1.41, 15.46, 15.48], [0.01, 13.14, 16.23], [1.44, 10.77, 16.93], [-0.02, 16.88, 17.54], [1.41, 14.56, 18.23], [0.0, 12.22, 18.91], [1.41, 9.84, 19.58], [-0.01, 15.97, 20.24], [1.41, 13.63, 20.92], [0.0, 11.28, 21.58], [1.41, 8.91, 22.25], [-0.0, 15.04, 22.93], [1.41, 12.71, 23.61], [0.0, 10.34, 24.21], [1.41, 16.45, 24.95], [2.82, 12.23, 2.52], [4.24, 14.6, 3.25], [2.82, 8.51, 3.85], [4.23, 10.84, 4.54], [2.82, 13.2, 5.21], [4.23, 15.58, 5.87], [2.82, 9.46, 6.54], [4.23, 11.81, 7.21], [2.81, 14.17, 7.87], [4.23, 16.54, 8.55], [2.81, 10.44, 9.2], [4.23, 12.77, 9.9], [2.81, 15.12, 10.51], [4.21, 9.03, 11.21], [2.81, 11.36, 11.91], [4.23, 13.75, 12.55], [2.81, 16.04, 13.11], [4.22, 11.68, 14.31], [4.22, 15.46, 15.48], [2.82, 13.16, 16.21], [4.2, 10.77, 16.93], [2.82, 16.89, 17.57], [4.23, 14.56, 18.23], [2.82, 12.22, 18.91], [4.23, 9.84, 19.57], [2.82, 15.98, 20.25], [4.24, 13.63, 20.92], [2.82, 11.28, 21.58], [4.24, 8.91, 22.25], [2.82, 15.04, 22.93], [4.24, 12.71, 23.61], [2.83, 10.34, 24.21], [4.24, 16.45, 24.95], [-2.83, 17.48, 13.89]], "top_of_the_easiest_route_A": [[-1.41, 13.68, 0.6], [-2.82, 15.96, 1.24], [-1.41, 9.91, 1.79], [-2.82, 14.15, 25.67], [-1.41, 11.72, 26.23], [-2.82, 9.44, 26.87], [1.41, 5.2, 0.6], [0.0, 7.48, 1.24], [1.41, 1.44, 1.79], [0.0, 5.68, 25.67], [1.41, 3.25, 26.23], [0.0, 0.96, 26.87], [1.41, 13.68, 0.6], [0.0, 15.96, 1.24], [1.41, 9.91, 1.79], [0.0, 14.15, 25.67], [1.41, 11.72, 26.23], [0.0, 9.44, 26.87], [4.24, 13.68, 0.6], [2.82, 15.96, 1.24], [4.24, 9.91, 1.79], [2.82, 14.15, 25.67], [4.24, 11.72, 26.23], [2.82, 9.44, 26.87], [-2.82, 12.22, 2.51], [-1.4, 14.59, 3.25], [-2.81, 8.5, 3.85], [-1.4, 10.84, 4.54], [-2.81, 13.18, 5.21], [-1.4, 15.57, 5.87], [-2.81, 9.44, 6.55], [-1.39, 11.8, 7.23], [-2.8, 14.14, 7.86], [-1.39, 16.53, 8.53], [-2.79, 10.4, 9.24], [-1.39, 12.76, 9.94], [-2.8, 15.08, 10.47], [-1.35, 9.04, 11.28], [-2.74, 11.36, 11.98], [-2.75, 15.78, 13.06], [-1.33, 13.42, 13.41], [-3.0, 9.34, 15.07], [-1.48, 15.48, 15.51], [-2.86, 13.12, 16.18], [-1.5, 10.76, 16.94], [-2.92, 16.92, 17.5], [-1.48, 14.57, 18.22], [-2.88, 12.22, 18.91], [-1.46, 9.85, 19.59], [-2.87, 15.98, 20.23], [-1.46, 13.63, 20.92], [-2.86, 11.28, 21.59], [-1.44, 8.91, 22.25], [-2.85, 15.05, 22.92], [-1.44, 12.72, 23.62], [-2.84, 10.34, 24.21], [-1.42, 16.45, 24.95], [0.0, 3.75, 2.52], [1.42, 6.12, 3.25], [0.01, 0.03, 3.85], [1.43, 2.36, 4.54], [0.01, 4.71, 5.21], [1.42, 7.1, 5.88], [0.02, 0.97, 6.54], [1.43, 3.32, 7.22], [0.02, 5.68, 7.89], [1.43, 8.05, 8.56], [0.02, 1.92, 9.23], [1.44, 4.26, 9.91], [0.03, 6.66, 10.54], [1.46, 0.54, 11.25], [0.03, 2.83, 11.94], [1.43, 5.22, 12.52], [0.05, 7.66, 13.25], [1.45, 3.2, 14.31], [-0.11, 0.97, 14.96], [1.36, 6.94, 15.52], [-0.03, 4.66, 16.26], [1.33, 2.33, 16.99], [-0.05, 8.44, 17.5], [1.37, 6.08, 18.24], [-0.07, 3.74, 18.92], [1.36, 1.38, 19.6], [-0.04, 7.51, 20.23], [1.37, 5.16, 20.92], [-0.04, 2.81, 21.59], [1.38, 0.44, 22.26], [-0.02, 6.57, 22.92], [1.39, 4.24, 23.62], [-0.02, 1.87, 24.21], [1.4, 7.98, 24.95], [0.0, 12.22, 2.52], [1.42, 14.59, 3.25], [0.01, 8.5, 3.85], [1.43, 10.84, 4.53], [0.01, 13.18, 5.21], [1.43, 15.57, 5.88], [0.02, 9.45, 6.54], [1.44, 11.79, 7.21], [0.02, 14.15, 7.86], [1.43, 16.52, 8.55], [0.03, 10.4, 9.22], [1.45, 12.75, 9.85], [-0.02, 15.11, 10.5], [1.48, 9.01, 11.29], [0.07, 11.38, 11.86], [1.42, 13.79, 12.41], [0.01, 15.97, 13.12], [1.41, 11.99, 14.28], [-0.99, 10.79, 14.25], [1.35, 15.41, 15.51], [-0.14, 13.13, 16.18], [1.28, 10.81, 16.87], [-0.08, 16.9, 17.55], [1.34, 14.56, 18.23], [-0.06, 12.22, 18.9], [1.36, 9.85, 19.56], [-0.05, 15.98, 20.24], [1.37, 13.63, 20.91], [-0.04, 11.29, 21.58], [1.38, 8.91, 22.24], [-0.03, 15.04, 22.92], [1.39, 12.71, 23.61], [-0.01, 10.34, 24.21], [1.4, 16.45, 24.95], [2.83, 12.23, 2.51], [4.25, 14.59, 3.25], [2.84, 8.5, 3.85], [4.25, 10.83, 4.53], [2.84, 13.18, 5.21], [4.25, 15.57, 5.88], [2.84, 9.44, 6.54], [4.26, 11.79, 7.22], [2.85, 14.16, 7.86], [4.27, 16.54, 8.55], [2.85, 10.4, 9.23], [4.26, 12.74, 9.9], [2.87, 15.14, 10.48], [4.26, 8.99, 11.26], [2.87, 11.34, 11.94], [4.28, 13.77, 12.52], [2.86, 16.01, 13.14], [4.26, 11.78, 14.32], [4.21, 15.45, 15.52], [2.8, 13.18, 16.27], [4.13, 10.78, 16.93], [2.76, 16.87, 17.6], [4.2, 14.57, 18.26], [2.76, 12.22, 18.9], [4.18, 9.85, 19.57], [2.78, 15.97, 20.26], [4.2, 13.63, 20.92], [2.79, 11.28, 21.58], [4.21, 8.91, 22.25], [2.8, 15.04, 22.93], [4.22, 12.71, 23.61], [2.81, 10.34, 24.21], [4.23, 16.45, 24.95], [-3.14, 17.95, 14.63]]}, "notes_on_the_results": {"doubts": ["For Mg in place of Al, with one Al vacancy, at the boundary: its highest hop along [1-10] moves 4 atoms at once, by 8.8 Å in all, in a cell only 10.2 Å wide, so its barrier may depend on that width."]}, "run_times": ["search for forms and paths on the learned potential PET-MAD, 24 runs (107 to 161 atoms): 2 to 4,137 s each on 8 vCPUs (AMD EPYC, Intel Xeon).", "search for forms and paths on the learned potential PET-MAD, 2 runs (159 to 161 atoms): 3,039 to 4,194 s each on 16 vCPUs (AMD EPYC, Intel Xeon).", "force constants on the learned potential PET-MAD, from which DFT's optimiser starts, 24 runs (159 to 161 atoms): 47 to 237 s each on 8 vCPUs (AMD EPYC, Intel Xeon).", "r²SCAN relaxations of forms, paths and saddles in the DFT code, 31 runs (159 to 161 atoms): 8 to 77 s each on one H100.", "r²SCAN single point, with a search for lower electronic states, in the DFT code, 32 runs (107 to 161 atoms): 13 to 22 s each on one H100.", "PBEsol stresses of the perfect crystal, for its lattice, in the DFT code (1 atoms): 4 s on 16 vCPUs (AMD EPYC).", "PBEsol single point, with a search for lower electronic states, in the DFT code, 16 runs (107 to 161 atoms): 11 to 29 s each on one H100.", "RPBE stresses of the perfect crystal, for its lattice, in the DFT code (1 atoms): 4 s on 16 vCPUs (AMD EPYC).", "RPBE single point, with a search for lower electronic states, in the DFT code, 16 runs (107 to 161 atoms): 11 to 19 s each on one H100.", "r²SCAN single point, with a search for lower electronic states, in the DFT code, 2 runs (108 to 160 atoms): 56 to 110 s each on 16 vCPUs (AMD EPYC, Intel Xeon).", "PBEsol single point, with a search for lower electronic states, in the DFT code (160 atoms): 86 s on 16 vCPUs (AMD EPYC).", "RPBE single point, with a search for lower electronic states, in the DFT code (160 atoms): 78 s on 16 vCPUs (AMD EPYC).", "r²SCAN relaxations of forms, paths and saddles in the DFT code, 6 runs (107 to 108 atoms): 61 to 227 s each on 8 vCPUs (AMD EPYC, Intel Xeon).", "r²SCAN single point, with a search for lower electronic states, in the DFT code (108 atoms): 95 s on 8 vCPUs (AMD EPYC).", "PBEsol single point, with a search for lower electronic states, in the DFT code (108 atoms): 39 s on 8 vCPUs (AMD EPYC).", "RPBE single point, with a search for lower electronic states, in the DFT code (108 atoms): 50 s on 8 vCPUs (AMD EPYC)."]}